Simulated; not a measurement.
{"series": "Adsorption of CO2 on the Cl-ended (100) faces of Si and Ge", "what_changes": "the share of Ge", "about": "These values are gathered from the members' own records, and the series may have further members that aren't given here. A pair of members is compared in the methods that have both. The methods disagree on it if two put it in opposite orders, each by more than any stated margin, and it's otherwise too close to tell if one is within that margin. Signs are counted likewise. A percentage is null where the mean size is within the margin. Agreement between methods doesn't show that they're right.", "quantities": [{"quantity": "adsorption energy, in eV", "methods_and_checks": ["Plane-wave PAW DFT, with one adsorbate in a periodic slab's cell. A learned potential proposed the poses, r²SCAN+rVV10 relaxed the best, and the other functionals took its lowest structure, which they relaxed again on metals and left as it was elsewhere, so another form may be lower in them. Each value is for the lowest structure found in which the adsorbate stays whole, counted from the clean slab and the free adsorbate, and is negative for binding. A member that reacted in every start, or in effect in its lowest structure, is missing. Reactions weren't searched for and no barrier was calculated, so a member with no remark on a lower product may be only metastable too. Members can also differ in their cell, as each one's coverage shows, and unlike surfaces in their slab's thickness and in how fully they're ended."], "members": [{"member": "Si(100)-(2×1), with one Cl on each dimer atom", "note": "0.8 per nm²; no bond to the surface; its class is unchecked against measurements", "r²SCAN+rVV10": -0.15, "rev-vdW-DF2": -0.12, "RPBE-D3": -0.12, "HSE06-D3": -0.15, "ωB97M-V": -0.15}, {"member": "Si₀.₅Ge₀.₅(100)-(2×1), with one Cl on each dimer atom", "note": "0.8 per nm²; no bond to the surface; its class is unchecked against measurements", "r²SCAN+rVV10": -0.15, "rev-vdW-DF2": -0.12, "RPBE-D3": -0.13, "HSE06-D3": -0.14, "ωB97M-V": -0.15}, {"member": "Ge(100)-(2×1), with one Cl on each dimer atom", "note": "0.8 per nm²; no bond to the surface, reaching below the outermost atoms; its class is unchecked against measurements", "r²SCAN+rVV10": -0.33, "rev-vdW-DF2": -0.19, "RPBE-D3": -0.11, "HSE06-D3": -0.24, "ωB97M-V": -0.39}], "agreement": {"margin": 0.05, "all methods": {"on_each_member's_sign": {"agree": 3, "disagree": 0}, "on_each_pair's_order": {"agree": 0, "disagree": 0, "too_close_to_tell": 3}}, "rev-vdW-DF2 against r²SCAN+rVV10": {"on_each_member's_sign": {"agree": 3, "disagree": 0}, "on_each_pair's_order": {"agree": 2, "disagree": 0, "too_close_to_tell": 1}, "mean_difference": 0.0667, "mean_absolute_difference_as_percent_of_the_mean_size": 31.7, "mean_absolute_difference_in_changes_between_members_as_percent_of_their_mean_size": 61.1}, "RPBE-D3 against r²SCAN+rVV10": {"on_each_member's_sign": {"agree": 3, "disagree": 0}, "on_each_pair's_order": {"agree": 0, "disagree": 0, "too_close_to_tell": 3}, "mean_difference": 0.09, "mean_absolute_difference_as_percent_of_the_mean_size": 42.9, "mean_absolute_difference_in_changes_between_members_as_percent_of_their_mean_size": 111.1}, "HSE06-D3 against r²SCAN+rVV10": {"on_each_member's_sign": {"agree": 3, "disagree": 0}, "on_each_pair's_order": {"agree": 2, "disagree": 0, "too_close_to_tell": 1}, "mean_difference": 0.0333, "mean_absolute_difference_as_percent_of_the_mean_size": 15.9, "mean_absolute_difference_in_changes_between_members_as_percent_of_their_mean_size": 50.0}, "ωB97M-V against r²SCAN+rVV10": {"on_each_member's_sign": {"agree": 3, "disagree": 0}, "on_each_pair's_order": {"agree": 2, "disagree": 0, "too_close_to_tell": 1}, "mean_difference": -0.02, "mean_absolute_difference_as_percent_of_the_mean_size": 9.5, "mean_absolute_difference_in_changes_between_members_as_percent_of_their_mean_size": 33.3}}}]}